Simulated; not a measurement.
{"formula": "CaAg2Ga5", "space_group": "Immm", "property": "orbital make-up of the electronic states", "method": {"name": "r²SCAN, with Löwdin's projections of the states", "program": "our DFT code", "known_error": "In our tests on 61 crystals, our DFT code and VASP agreed within 0.05 eV on a centre and 1 point on a share nine times in ten, but another choice of orbitals often changes a share by 10 to 60% of itself, and typically moves a centre by 0.1 eV, or by 0.3 for an early metal's d and 0.7 for a metal's p."}, "notes": ["Our DFT code projects the states on free atoms' orbitals, made orthogonal by Löwdin's method, and our own script averages over energy, so counts and shares are approximate.", "A shell's centre is the mean energy of the middle 80% of its filled states, over all its element's atoms, and its marks are the means around their 10% and 90% points. Its count includes its share of the bonds, so a formally empty shell has one too.", "Energies are from the Fermi level, and states are counted down to −12 eV, or −17 for Ga 4s and Ga 4p. A shell may have gaps between its marks, so its centre is a mean and needn't be a level. Weight in a distant band can pull a mark far out, and the centre too.", "Densities of states are of both spins, and are converged to about 5%, except beside narrow peaks and in dips. Those at the Fermi level are averaged over about 0.1 eV, so beside a steep edge they take in its tail.", "The rest of the states lies in shells that aren't named, such as most elements' outer s, or in no orbital, as between the atoms. Most metals' empty p shells aren't projected on, so their neighbours' counts and shares take in part of that weight.", "The empty d shell of Ca is projected on for the shares, and not for the counts.", "The d shell of Ca is wide enough to take in part of the neighbours' states, so its weight at the Fermi level can be too high."], "structure": {"cell": {"a": 4.001, "b": 7.268, "c": 10.661}, "sites": [["Ca", "2a", 0, 0, 0], ["Ag", "4j", 0.5, 0, 0.2408], ["Ga", "2d", 0.5, 0, 0.5], ["Ga", "8l", 0, 0.187, 0.3716]], "relaxed_in": "r²SCAN", "starting_structure": "a guess, made by putting other elements into a known structure and scaling its cell"}, "values": {"filled_shells": {"Ag 4d": {"electrons_per_atom": 9.7, "centre_eV": -5.58, "lower_mark_eV": -6.5, "upper_mark_eV": -4.4}, "Ga 4s": {"electrons_per_atom": 1.2, "centre_eV": -6.15, "lower_mark_eV": -10.2, "upper_mark_eV": -1.6}, "Ga 4p": {"electrons_per_atom": 2.2, "centre_eV": -3.66, "lower_mark_eV": -8.4, "upper_mark_eV": -0.7}}, "states_at_the_fermi_level_per_eV_per_atom": 0.25, "mean_states_per_eV_per_atom_in_ranges_from_the_fermi_level": {"−1.5 to 0 eV": 0.33, "−0.3 to 0 eV": 0.28, "0 to 0.3 eV": 0.26, "0 to 1.5 eV": 0.28}, "shares_at_the_fermi_level_percent": {"Ga 4p": 63, "Ga 4s": 14, "Ca 3d": 9, "Ag 4d": 5, "the rest": 8}, "states_at_the_fermi_level_per_eV_per_atom_of_its_element": {"Ca 3d": 0.18, "Ag 4d": 0.053, "Ga 4s": 0.056, "Ga 4p": 0.25}}, "ground_state": {"method": "r²SCAN", "program": "our DFT code", "energy_above_hull_meV_per_atom": 90, "magnetic_order": "none"}, "notes_on_the_results": {"notes": ["Within 1.5 eV of the Fermi level the density of states, per eV and atom and averaged over about 0.1 eV, is highest (0.45) at the lower end of that range. Within 1.5 eV of the Fermi level it is lowest (0.22) at +0.65 eV.", "The remaining notes are on the crystal's structure and ground state.", "The crystal's relaxation began in space group C2/m with 8 atoms in the primitive cell, and ended within 0.03 Å of the higher symmetry of space group Immm."]}, "run_times": {"this_property": ["Our DFT code, r²SCAN single point with density of states, 2 runs (8 atoms, 360 k-points, 2,178-point k-mesh for the density of states): 31 to 44 s each on 16 vCPUs (AMD EPYC).", "Of these, the runs added for the analysis of the shells (methods run: r²SCAN) used 8.3 vCPU-minutes.", "Of these, the runs added for the analysis of the Fermi level (methods run: r²SCAN) used 12 vCPU-minutes.", "A calculation may also rest on runs that weren't added for it."]}}